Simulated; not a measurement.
{"formula": "Y2MgIrO6", "space_group": "P2_1/c", "property": "magnetic ground state among collinear orders", "method": {"name": "r²SCAN", "program": "The DFT code, and the DFT code for spin–orbit coupling, in r²SCAN's locally collinear form", "known_error": "On insulators without a U in our tests, it told rightly whether a magnet has a net moment or is an antiferromagnet in 124 of 135, missed measured ordered moments by 0.4 μB on average, and gave an order to 9 of 22 that really have none. Its competing phases and elements may have used one too. Put on one zero, their energies agreed within 0.13 meV per atom in nine of ten, but about one magnetic run in fifty ended in another state."}, "notes": ["The moments are spins alone, and a site's is that within a sphere whose radius is about 0.4 of its atom's shortest bond. That holds only a third to three quarters of a 4d or 5d ion's spin.", "A label such as O1 counts that element's sites, in the structure's order.", "The values with spin–orbit coupling rest on a further run, with no atom moved and the spins started along c. All the others leave it out.", "The ground state's two gaps alone don't show whether spin–orbit coupling has inverted the bands.", "The magnetic orders were compared without spin–orbit coupling, which is strong on Ir, and can change which is lowest."], "caution": "Some of these results are doubtful; see the notes after them.", "values": {"magnetic_order": "antiferromagnetic", "kind_of_order_is_decided_in_this_method": true, "net_moment_μB_per_formula_unit": 0.0, "site_moments_μB": {"Ir": [0.46, -0.46], "O1": [0.06, -0.06], "O3": [0.06, -0.06]}, "with_spin_orbit": {"sizes_of_spin_moments_μB": {"Ir": 0.14}}, "without_it_on_the_same_k_points": {"sizes_of_spin_moments_μB": {"Ir": 0.46}}, "list_of_orders": [{"order": "the ground state's order (spins opposed in all of the Ir–Ir pairs at 5.30 Å, half at 5.43 Å and none at 5.67 Å)", "energy_meV_per_magnetic_atom": -4.7}, {"order": "spins opposed in none of the Ir–Ir pairs at 5.30 Å, all at 5.43 Å and none at 5.67 Å", "energy_meV_per_magnetic_atom": -1.5}, {"order": "spins opposed in none of the Ir–Ir pairs at 5.30 Å, half at 5.43 Å and none at 5.67 Å", "energy_meV_per_magnetic_atom": -1.2}, {"order": "spins opposed in none of the Ir–Ir pairs at 5.30 Å, half at 5.43 Å and all at 5.67 Å", "energy_meV_per_magnetic_atom": -0.7}, {"order": "parallel spins", "energy_meV_per_magnetic_atom": 0}]}, "structure": {"cell": {"a": 5.299, "b": 5.675, "c": 9.278, "beta": 124.97}, "sites": [["Y", "4e", 0.2726, 0.0747, 0.7473], ["Mg", "2a", 0, 0, 0], ["Ir", "2d", 0.5, 0, 0.5], ["O", "4e", 0.1337, 0.0417, 0.2533], ["O", "4e", 0.2463, 0.6968, 0.0606], ["O", "4e", 0.3789, 0.1999, 0.0601]], "relaxed_in": "r²SCAN", "starting_structure": "a guess, made by putting other elements into another crystal's structure, and relaxing or resizing it with learned potentials"}, "ground_state": {"method": "r²SCAN", "program": "The DFT code, and the DFT code for spin–orbit coupling, in r²SCAN's locally collinear form", "energy_above_hull_meV_per_atom": 31}, "notes_on_the_results": {"notes": ["By their coarse meshes of k-points, the list's energies can be several meV off.", "Spins are opposed in all of the Ir–Ir pairs at 5.30 Å and in half at 5.43 Å. The spins form alternating (100) layers, 4.3 Å apart.", "This is the lowest state found from nine collinear starts. The list's distances and energies, per Ir, are from rougher runs with fewer k-points, on the structure relaxed from parallel spins. With the two compared states relaxed and with the full k-points, this state lies 4.8 meV per Ir below parallel spins. The list leaves out further states, from −0.7 up.", "Without a U, the gap in r²SCAN of a compound with moments on an open d shell can be several times too narrow.", "The two runs' gaps are 0.44 eV with the coupling and 0.33 eV without it. The gap with the coupling is given as it stands, so its difference from the ground state's own gap includes the change of PAW data. With the coupling, single spins ended up to 52° from their starting order and axis, so its changes include that.", "With spin–orbit coupling, Ir's spin density can point many ways within each atom, and r²SCAN has no unique form for that. The run with it takes the locally collinear form, which follows the spin's direction at each point. The gap and Ir's spin can depend strongly on that choice, and on the code. The projected form, which is the DFT code's default and takes only the spin along one axis, tends to give narrower gaps, and the multicollinear form wider ones. None is known to be the most accurate.", "The integral of the spin density's size, whatever its direction, is 1.01 μB per formula unit with the coupling and 1.01 without it."]}}